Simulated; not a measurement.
{"film": "amorphous In–Ga oxide (In:Ga = 1:5)", "defect": "a doubly ionised oxygen vacancy", "series": "Oxygen vacancies in whole cells of amorphous In–Ga–Zn oxides, from film to film", "method": "Plane-wave PAW DFT in our DFT code, at the one k-point (¼, ¼, ¼) and at the film's own fixed lattice. r²SCAN found the structures, with the middle of a smooth cutoff at 330 eV in the searches and then at 540 eV. HSE06, DD-PBE0 and HISS are single points at those structures, at 510 eV. DD-PBE0 has 1/ε∞ = 0.298 of exact exchange, by the film's calculated ε∞, and HISS is a double range-separated hybrid. An even number of electrons was relaxed without spin, and then tested for a lower magnetic state in r²SCAN, but not in the hybrids. \"HSE06, relaxed\" has each structure converged again in HSE06. The search alone was at the k-point (½, ½, ½). A site is named by the metals about its O in the perfect film. A vacancy's site is the O's place that is left over when all O are matched to those by the least movement. The vacancy was relaxed at every O, and again with each near O halfway into it. Further starts came from a learned potential, which relaxed nine hard shakes at every O, and annealed the 16 lowest sites for 16 ps at up to 900 K. The neutral vacancy was relaxed at every O and about the lowest ionised forms, with metals drawn together, but had no anneal of its own, which may raise the level. A neutral form counts only if it keeps its electrons, though one that gives them to the conduction band may lie lower. A minimum or a hop wasn't kept if its atoms that move over 0.5 Å (16 or more, for a neutral form) form a chain across the cell, and so join their own images. A glass can relax for good when it's disturbed. So at low or limiting minima the defect was undone and the film relaxed, and any gain of over 0.05 eV was added back there, and at each minimum that is nearer to that film than to the first. That test can miss a gain, so a low site may still owe some of its depth to one. It can also find a gain that a form hadn't taken, which puts that form too high. A vacancy's O was put back in its own place and in other holes, 24 of them for the lowest sites. Hops between those minima were then tried in rounds, the likeliest to carry the flow first, by nudged elastic bands, and each saddle was converged and relaxed down both sides. It gets the lesser of their gains, and lies no lower than either. A converged elastic band also joins its own ends, at its top, and a low one that failed to was run longer, with twice the images. A band can step over a narrow saddle or a gain, or pass through a minimum or a hop that spans the cell, and so may join its ends too low. A minimum's chain across the cell was counted from the first film. But once the search had ended, up to two refused minima of charge +2 were tested further, if they lay over 0.05 eV under the lowest and had no chain as counted from a film that had relaxed for good. Each was kept if it stayed that low after more tests for a gain, and also after allowing for its change against plain vacancies in a cell four times as large. A gain that those tests found was also added back at any kept minimum that is nearer to its film than to every earlier one. The long-range barrier is the top of the lowest way that was found from a site to its own periodic image, over the cell's lowest site, without the zero-point energy. The diffusivity D is that of one defect in equilibrium on the whole periodic network, as the mean of three axes. The search aims at the lowest way in any direction, so D is often that of one channel, which repeats from cell to cell. Rates are from harmonic transition-state theory with quantum modes and no thermal expansion, times Skodje and Truhlar's tunnelling factor for a parabolic barrier. A prefactor is one saddle's rate divided by exp(−barrier/kT), so it includes the zero-point energy, which the barrier leaves out. Every method's rate has r²SCAN's prefactor, in which any other mode within 15 cm⁻¹ of zero counts as 15. The modes are the whole cell's, at the search's settings. A site's share of the time includes its vibrations' free energy, and a rate from the lowest site counts only for that site's share. Only the sites and saddles that matter most were converged at 540 eV, and have their own hybrids and modes. The rest keep the search's energies, moved as those moved on average, though a hybrid can reorder them by a few tenths of an eV. A linear fit of ours, of the hybrids' energies to interatomic distances, then picked any further minima of charge +2 that a hybrid might put under the lowest, and up to three of those were converged too. One was passed over if it lay in another relaxed film, or if its own or a neighbour's undoing showed a gain in r²SCAN, or by that fit one of over half its depth in a hybrid. No value is the fit's. It also picked saddles to converge, where their assumed heights made a hybrid's way across seem too low or too high. A step's free energy is never taken as lower than that of either end. Where unconverged minima more than halved D in that way, the weightiest were converged too. A missed hop would make D too low, and a missed deeper site too high. A real film also has rarer and deeper sites than one cell, and other defects that trap, so fewer defects should move more slowly there. A formation energy has the Fermi level at the same method's conduction edge, with the atoms at rest, counts O from ½O₂ and H from ½H₂, and has Kumagai and Oba's correction for a charge's images, as the mean over the cell's converged structures at that charge. The level is the Fermi level at which the lowest forms that were found at the two charges tie, wherever they lie in the cell. It's counted from that edge, so one in the gap is negative. D is the vacancy's, as the net flow of O that it carries, and not a tracer's. D at the edge is for the Fermi level at the conduction edge, if the ionised vacancy freely becomes the cell's lowest neutral one, which is assumed not to move. That one's hops would raise it, and a lower neutral form would lower it. It leaves out the charge +1, and the change in vibrations between those two. In, Ga and Zn count as bonded to O within 2.65, 2.35 and 2.5 Å, and to H within 2.45, 2.2 and 2.25. A bond to O is broken or made if it passes that by 0.15 Å on both sides.", "film's_making": "The film is modelled by 8 cubic, periodic and stoichiometric cells of 180 atoms, with no surface and no hydrogen of their own. A learned potential cooled each from a melt, at 10 K/ps from 1,900 to 700 K, at no pressure. r²SCAN relaxed the cells to zero pressure, though a cube keeps a shear stress of about 1 GPa, and aged them: it put a vacancy (neutral, and +2) or a proton at each O, or a hydride beside each metal atom, relaxed, undid that and relaxed again, and kept any form that was over 0.04 eV lower with no O–O or metal–metal bond. A wider search can still find lower ones. A sputtered or ALD film isn't made so, and its structure may differ.", "known_errors": "An ionised vacancy's change fills much of so small a cell, so one cell's figures are rough. In six cells of different compositions, r²SCAN's search went on with more starts at every O, about 65% more hops and a longer anneal at 1,000 K. That found a lower way across in three, by 0.10 to 0.32 eV, and moved the barrier by 0.13 eV (root mean square; 9%) and D at 300 °C by 0.9 of a decade. In 12 cells the lowest site and the two weightiest saddles were converged again in a cell eight times as large, in r²SCAN at the lower cutoff and with no new search. The heights of 19 saddles moved by 0.27 eV (root mean square; 19% of the mean barrier), and by up to 0.8, while 5 didn't converge. None of those cells was of lowered density. A minimum that is nearer to several relaxed films than to the first takes the greatest of their gains, which may be too much. At the search's own sites every method takes r²SCAN's gain, which the lowest has in about a third of the cells. Some of a site's depth in a hybrid may be a gain of the film's that r²SCAN lacks. The remaining tests were of single hops in such films. At the full cutoff and with opposite finite differences, 12 hops' r²SCAN prefactors moved by 0.08 of a decade (root mean square; 20%), but the harmonic approximation itself wasn't tested. At the same structures, 31 r²SCAN barriers differed in VASP by 0.05 eV (root mean square; 6%). Against the RPA at the same structures, 36 barriers of defects with H were on average 12% lower in r²SCAN, and 7 to 8% in HSE06 and DD-PBE0, while HISS's scattered by 12%. For 24 of bare vacancies, the root mean square difference was 5% in HSE06 and DD-PBE0, 10% in r²SCAN and 14% in HISS.", "lab_check": "We found no measured barrier or rate that is known to be this defect's, so these values are unchecked. Models of films' anneals and transistors' drift that were built on like calculations have missed their tests against measurements.", "cell": {"name": "cell 8", "atoms": "In12 Ga60 O108", "side_Å": 12.98, "film's_density_g/cm³": 5.5, "defects_per_cm³": "5e+20"}, "search": "825 relaxations and 630 tried hops gave 580 minima and 323 saddles that were kept. Of those, 8 sites and 7 tops were converged at 540 eV and kept, which in r²SCAN at 300 °C have 95% of the defect's time and 94% of the resistance. The main ones are given.", "lowest_sites": [{"site": "O 151 (Ga3)", "film's_change": {"furthest_move": "O by 0.93 Å", "move_over_0.5_Å": "4 O and 1 Ga", "bonds_broken": "1 In–O and 1 Ga–O", "bonds_made": "1 In–O and 2 Ga–O"}, "over_the_lowest_eV": {"r²SCAN": 0.0, "HSE06": 0.0, "DD-PBE0": 0.0, "HISS": 0.0, "HSE06, relaxed": 0.0}, "share_of_the_defect's_time_in_r²SCAN": {"100 °C": "11%", "400 °C": "5%"}}, {"site": "O 151 (Ga3)", "film's_change": {"furthest_move": "O by 1.10 Å", "move_over_0.5_Å": "1 O", "bonds_broken": "1 In–O", "bonds_made": "1 In–O and 1 Ga–O"}, "over_the_lowest_eV": {"r²SCAN": 0.05, "HSE06": 0.09, "DD-PBE0": 0.12, "HISS": 0.15, "HSE06, relaxed": 0.1}, "share_of_the_defect's_time_in_r²SCAN": {"100 °C": "25%", "400 °C": "16%"}}, {"site": "O 151 (Ga3)", "film's_change": {"furthest_move": "O by 1.07 Å", "move_over_0.5_Å": "2 O and 1 Ga", "bonds_broken": "2 In–O", "bonds_made": "1 In–O and 1 Ga–O"}, "over_the_lowest_eV": {"r²SCAN": 0.08, "HSE06": 0.17, "DD-PBE0": 0.21, "HISS": 0.31, "HSE06, relaxed": 0.16}, "share_of_the_defect's_time_in_r²SCAN": {"100 °C": "37%", "400 °C": "34%"}}], "lowest_way_across_in_r²SCAN": {"steps": 8, "sites": "O 174 (Ga4), O 151 (Ga3), O 84 (In2Ga), O 81 (Ga3), O 174 (Ga4)"}, "limiting_steps": [{"step": "O moves into the vacancy", "top": "a saddle", "sites": ["Ga3", "Ga4"], "O_moves_Å": 1.05, "film's_change": {"furthest_move": "O by 2.25 Å", "move_over_0.5_Å": "15 O, 7 Ga and 1 In", "bonds_broken": "2 In–O and 11 Ga–O", "bonds_made": "2 In–O and 13 Ga–O"}, "moving_O's_metals": "Ga at 1.77 Å (4 O), Ga at 1.80 Å (4 O)", "atoms_within_3.5_Å_of_the_moving_O_xyz": "O 0.00 0.00 0.00; Ga -0.65 0.14 -1.64; Ga 0.37 1.25 1.25; O -0.10 0.15 2.65; O -1.42 2.15 1.32; O -1.59 -1.46 -1.92; O -1.99 1.44 -1.53; In -2.11 -0.01 2.05; O 2.74 -1.19 0.84; O 1.49 2.67 0.88; Ga -1.05 -2.93 -0.97; O 0.79 -3.12 -0.80; Ga 1.83 -2.70 0.72; O -0.29 0.35 -3.40", "imaginary_wavenumber_cm⁻¹": 38, "over_the_lowest_site_eV": {"r²SCAN": 1.52, "HSE06": 1.59, "DD-PBE0": 1.59, "HISS": 1.6, "HSE06, relaxed": 1.59}, "prefactor_from_r²SCAN's_lowest_site_THz": {"100 °C": 160.0, "200 °C": 150.0, "300 °C": 150.0, "400 °C": 150.0}, "share_of_the_network's_resistance_in_r²SCAN": {"100 °C": "57%", "400 °C": "43%"}, "sets_the_barrier_in": ["r²SCAN", "DD-PBE0", "HISS"]}, {"step": "O moves into the vacancy", "top": "a saddle", "sites": ["Ga3", "InGa2"], "O_moves_Å": 1.68, "film's_change": {"furthest_move": "O by 1.68 Å", "move_over_0.5_Å": "5 O", "bonds_broken": "3 In–O and 2 Ga–O", "bonds_made": "1 In–O and 3 Ga–O"}, "moving_O's_metals": "Ga at 1.87 Å (6 O), In at 2.05 Å (5 O)", "atoms_within_3.5_Å_of_the_moving_O_xyz": "O 0.00 0.00 0.00; Ga 0.31 1.04 -1.52; In -0.77 -1.75 0.75; Ga 2.40 -0.93 0.11; O 2.44 0.77 -0.60; O 0.50 2.60 -0.29; In -1.61 2.06 0.57; O -1.54 1.72 -1.51; Ga 1.82 1.96 0.91; O -0.16 -0.48 -2.86; O -0.16 -1.31 2.67; O 1.91 0.60 2.22; O 0.08 -2.87 -0.86; O -0.98 1.64 2.52; Ga -0.65 -2.19 -2.38; O 2.09 -2.28 1.38; O -2.84 -1.70 1.01", "imaginary_wavenumber_cm⁻¹": 175, "over_the_lowest_site_eV": {"r²SCAN": 1.57, "HSE06": 1.59, "DD-PBE0": 1.63, "HISS": 1.79, "HSE06, relaxed": 1.6}, "prefactor_from_r²SCAN's_lowest_site_THz": {"100 °C": 360.0, "200 °C": 330.0, "300 °C": 320.0, "400 °C": 310.0}, "share_of_the_network's_resistance_in_r²SCAN": {"100 °C": "19%", "400 °C": "19%"}}, {"step": "O moves into the vacancy", "top": "a saddle", "sites": ["Ga3", "InGa2"], "O_moves_Å": 1.71, "film's_change": {"furthest_move": "O by 1.71 Å", "move_over_0.5_Å": "3 O", "bonds_broken": "3 In–O and 2 Ga–O", "bonds_made": "2 Ga–O"}, "moving_O's_metals": "Ga at 1.86 Å (5 O), In at 2.05 Å (5 O)", "atoms_within_3.5_Å_of_the_moving_O_xyz": "O 0.00 0.00 0.00; Ga 0.30 1.04 -1.51; In -0.76 -1.76 0.74; Ga 2.40 -0.94 0.11; O 2.45 0.77 -0.59; O 0.49 2.60 -0.28; In -1.63 2.06 0.56; O -1.55 1.71 -1.51; Ga 1.81 1.96 0.92; O -0.17 -0.48 -2.86; O -0.16 -1.32 2.66; O 1.90 0.60 2.23; O 0.08 -2.88 -0.88; O -0.99 1.65 2.50; Ga -0.65 -2.21 -2.39; O 2.09 -2.28 1.38; O -2.83 -1.69 0.97", "imaginary_wavenumber_cm⁻¹": 175, "over_the_lowest_site_eV": {"r²SCAN": 1.55, "HSE06": 1.58, "DD-PBE0": 1.61, "HISS": 1.77, "HSE06, relaxed": 1.58}, "prefactor_from_r²SCAN's_lowest_site_THz": {"100 °C": 160.0, "200 °C": 160.0, "300 °C": 150.0, "400 °C": 150.0}, "share_of_the_network's_resistance_in_r²SCAN": {"100 °C": "15%", "400 °C": "13%"}}, {"step": "the film rearranges about the defect", "top": "a saddle", "sites": ["InGa2"], "O_moves_Å": 0.87, "film's_change": {"furthest_move": "Ga by 1.69 Å", "move_over_0.5_Å": "2 Ga and 2 O", "bonds_broken": "3 Ga–O", "bonds_made": "2 Ga–O"}, "moving_O's_metals": "Ga at 1.88 Å (4 O), Ga at 2.05 Å (5 O), In at 2.16 Å (5 O)", "atoms_within_3.5_Å_of_the_moving_O_xyz": "O 0.00 0.00 0.00; Ga -1.22 -1.43 0.07; Ga -0.20 1.83 -0.90; In 0.30 0.77 2.00; Ga 2.22 -0.62 -1.17; O 0.05 2.51 0.83; O -1.25 0.99 -2.45; O 1.29 1.73 -2.00; O -0.07 -1.11 2.73; O -0.13 -2.94 0.14; O 1.16 -1.06 -2.50; O -2.30 -1.33 -1.39; O -2.46 -2.00 1.42; Ga 0.54 0.44 -3.43", "imaginary_wavenumber_cm⁻¹": 83, "over_the_lowest_site_eV": {"r²SCAN": 1.51, "HSE06": 1.58, "DD-PBE0": 1.64, "HISS": 1.79, "HSE06, relaxed": 1.59}, "prefactor_from_r²SCAN's_lowest_site_THz": {"100 °C": 260.0, "200 °C": 220.0, "300 °C": 210.0, "400 °C": 200.0}, "share_of_the_network's_resistance_in_r²SCAN": {"100 °C": "5%", "400 °C": "5%"}, "sets_the_barrier_in": ["HSE06"]}, {"step": "the film rearranges about the defect", "top": "a saddle", "sites": ["InGa2"], "O_moves_Å": 1.25, "film's_change": {"furthest_move": "Ga by 1.46 Å", "move_over_0.5_Å": "1 Ga and 4 O", "bonds_broken": "1 In–O and 3 Ga–O", "bonds_made": "2 In–O and 4 Ga–O"}, "moving_O's_metals": "Ga at 1.93 Å (5 O), Ga at 1.96 Å (5 O), In at 2.15 Å (5 O)", "atoms_within_3.5_Å_of_the_moving_O_xyz": "O 0.00 0.00 0.00; Ga -0.17 1.74 -0.82; Ga -1.19 -1.51 0.37; In 0.32 0.65 2.03; O -0.42 -1.25 2.24; O 0.00 2.47 0.94; Ga 2.34 -0.82 -1.18; O -1.26 0.90 -2.39; O -2.26 -1.42 -1.16; O 1.28 1.74 -1.97; O 1.18 -1.11 -2.45; O -0.20 -3.12 0.23; Ga 0.52 0.36 -3.33", "imaginary_wavenumber_cm⁻¹": 85, "over_the_lowest_site_eV": {"r²SCAN": 1.54, "HSE06": 1.59, "DD-PBE0": 1.65, "HISS": 1.83, "HSE06, relaxed": 1.58}, "prefactor_from_r²SCAN's_lowest_site_THz": {"100 °C": 400.0, "200 °C": 340.0, "300 °C": 300.0, "400 °C": 280.0}, "share_of_the_network's_resistance_in_r²SCAN": {"100 °C": "3%", "400 °C": "6%"}, "sets_the_barrier_in": ["HSE06, relaxed"]}], "long-range_barrier_eV": {"r²SCAN": 1.52, "HSE06": 1.58, "DD-PBE0": 1.59, "HISS": 1.6, "HSE06, relaxed": 1.58}, "its_range_across_methods": {"eV": 0.08, "percent_of_their_mean": 5}, "that_barrier_plus_the_lowest_site's_formation_energy_eV": {"r²SCAN": 3.91, "HSE06": 4.17, "DD-PBE0": 5.2, "HISS": 5.13, "HSE06, relaxed": 4.23}, "plainly_relaxed_vacancies_over_the_lowest_site_in_r²SCAN_eV": {"least": 0.05, "median": 1.83}, "level_(+2/0)_between_the_lowest_forms,_from_the_conduction_edge_eV": {"r²SCAN": 0.25, "HSE06": 0.05, "DD-PBE0": -0.39, "HISS": -0.15, "HSE06, relaxed": 0.02}, "diffusivity": {"100 °C": {"log10_of_D_in_cm²/s": {"r²SCAN": -21.3, "HSE06": -21.4, "DD-PBE0": -21.6, "HISS": -21.8, "HSE06, relaxed": -21.5}, "range_in_decades": 0.5, "log10_of_D_at_the_edge": {"r²SCAN": -21.3, "HSE06": -21.5, "DD-PBE0": -32.0, "HISS": -25.7, "HSE06, relaxed": -21.5}}, "200 °C": {"log10_of_D_in_cm²/s": {"r²SCAN": -17.1, "HSE06": -17.2, "DD-PBE0": -17.3, "HISS": -17.5, "HSE06, relaxed": -17.2}, "range_in_decades": 0.3, "log10_of_D_at_the_edge": {"r²SCAN": -17.1, "HSE06": -17.2, "DD-PBE0": -25.2, "HISS": -20.3, "HSE06, relaxed": -17.3}}, "300 °C": {"log10_of_D_in_cm²/s": {"HISS": -14.6}, "range_in_decades": 0.3}, "400 °C": {"log10_of_D_in_cm²/s": {"r²SCAN": -12.5, "HSE06": -12.5, "DD-PBE0": -12.5, "HISS": -12.7, "HSE06, relaxed": -12.5}, "range_in_decades": 0.2, "log10_of_D_at_the_edge": {"r²SCAN": -12.5, "HSE06": -12.5, "DD-PBE0": -17.6, "HISS": -14.3, "HSE06, relaxed": -12.6}}}, "Arrhenius_fit_of_D": {"activation_energy_eV": {"r²SCAN": 1.47, "HSE06": 1.49, "DD-PBE0": 1.51, "HISS": 1.52, "HSE06, relaxed": 1.49}, "log10_of_D0_in_cm²/s": {"r²SCAN": -1.5, "HSE06": -1.4, "DD-PBE0": -1.2, "HISS": -1.3, "HSE06, relaxed": -1.4}}, "notes": ["The defect was undone at 56 minima of charge +2, and the film gained under 0.05 eV at each."], "run_times": ["rough r²SCAN relaxations of a search, in our DFT code, 200 runs (180 atoms): 64 to 2,692 s each on 4 vCPUs (AMD EPYC, Intel Xeon).", "rough r²SCAN searches for saddles, from guesses or nudged elastic bands, with their descents, in our DFT code, 540 runs (179 atoms): 127 to 4,656 s each on 4 vCPUs (AMD EPYC, Intel Xeon).", "rough r²SCAN nudged elastic bands with twice the images, and their saddles and descents, in our DFT code, 5 runs (179 atoms): 915 to 1,936 s each on 8 vCPUs (Intel Xeon).", "r²SCAN relaxation and single point, in our DFT code, 8 runs (179 atoms): 319 to 837 s each on 8 vCPUs (Intel Xeon).", "single points in HSE06, DD-PBE0, HISS, with the search for lower states, in our DFT code, 15 runs (179 atoms): 40 to 75 s each on one H100.", "HSE06 relaxation and single point, in our DFT code, 8 runs (179 atoms): 21 to 47 s each on one H100.", "the whole cell's rough r²SCAN force constants, by finite differences, in our DFT code, 15 runs (179 atoms): 133 to 167 s each on one H100.", "r²SCAN saddle search and single point, in our DFT code, 7 runs (179 atoms): 329 to 701 s each on 8 vCPUs (Intel Xeon).", "HSE06 saddle search and single point, in our DFT code, 7 runs (179 atoms): 29 to 53 s each on one H100.", "the molecule O₂ in each method, in our DFT code (2 atoms): 52 s on one H200."]}